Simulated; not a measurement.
{"series": "Local modes of C_i(0) across hosts", "what_changes": "the host", "about": "These values are gathered from the members' own records, and the series may have further members that aren't given here. A pair of members is compared in the methods that have both. The methods disagree on it if two put it in opposite orders, each by more than any stated margin, and it's otherwise too close to tell if one is within that margin. Signs are counted likewise. A percentage is null where the mean size is within the margin. Agreement between methods doesn't show that they're right.", "quantities": [{"quantity": "the harmonic wavenumber of the highest local vibrational mode of the defect's light atoms and their neighbours, in cm⁻¹", "methods_and_checks": ["Plane-wave PAW DFT in VASP, by finite displacements, in cells of 64 to 224 sites. Each method relaxes the defect itself, on one fixed lattice. A mode counts as local only outside the host's phonon bands, so a defect with none may still vibrate faster than one whose mode lies in a gap between them. Another method's value is for the mode that is highest in r²SCAN, though it may not be that method's own highest. It's r²SCAN's value times their ratio, which may be from a smaller cell or fewer k-points. A small v is a vacancy. For modes of heavier atoms, r²SCAN passed a check against 45 measured lines in semiconductors, with none in an oxide. It found no mode for one. Its harmonic values of the rest were 2.0% off on average and 9% at worst, and its changes between defects in one host were 8% off, with the right sign in 269 of the 270 that were over 3%. HSE06 was about 2% off, and PBEsol and RPBE 3 to 4% too low."], "members": [{"member": "3C-SiC", "note": "In r²SCAN it lies 48% above the host's phonon bands. The light atom with the largest share is C (50%), which is nearest to C at 1.38 Å and Si at 1.77 Å. Its spin is undecided.", "r²SCAN": 1432.0, "HSE06": 1454.0, "PBEsol": 1412.0, "RPBE": 1410.0}, {"member": "4H-SiC", "note": "In r²SCAN it lies 54% above the host's phonon bands. The light atom with the largest share is C (48%), which is nearest to C at 1.36 Å and Si at 1.77 Å. Its spin is undecided.", "r²SCAN": 1471.0, "HSE06": 1494.0, "PBEsol": 1467.0, "RPBE": 1456.0}, {"member": "SiGe, ordered as zinc blende (the real alloy is random)", "note": "In r²SCAN it lies 136% above the host's phonon bands. The light atom with the largest share is C (83%), which is nearest to Si at 1.79 Å and Si at 1.79 Å.", "r²SCAN": 980.0, "HSE06": 981.0, "PBEsol": 967.0, "RPBE": 968.0}, {"member": "germanium", "note": "In r²SCAN it lies 153% above the host's phonon bands. The light atom with the largest share is C (88%), which is nearest to Ge at 1.84 Å and Ge at 1.93 Å. Its spin is undecided.", "r²SCAN": 750.0, "HSE06": 767.0, "PBEsol": 720.0, "RPBE": 706.0}, {"member": "silicon", "note": "In r²SCAN it lies 82% above the host's phonon bands. The light atom with the largest share is C (82%), which is nearest to Si at 1.73 Å and Si at 1.81 Å.", "r²SCAN": 946.0, "HSE06": 947.0, "PBEsol": 940.0, "RPBE": 931.0}, {"member": "wurtzite AlN", "note": "In r²SCAN it lies 71% above the host's phonon bands. The light atom with the largest share is C (49%), which is nearest to N at 1.31 Å and Al at 1.91 Å. Its spin is undecided.", "r²SCAN": 1535.0, "HSE06": 1584.0, "PBEsol": 1531.0, "RPBE": 1519.0}, {"member": "zinc-blende GaAs", "note": "In r²SCAN it lies 173% above the host's phonon bands. The light atom with the largest share is C (89%), which is nearest to As at 1.84 Å and Ga at 1.96 Å. Its spin is undecided.", "r²SCAN": 779.0, "HSE06": 785.0, "PBEsol": 782.0, "RPBE": 782.0}, {"member": "α-Al₂O₃", "note": "In r²SCAN it lies 57% above the host's phonon bands. The light atom with the largest share is C (55%), which is nearest to O at 1.31 Å and Al at 1.91 Å.", "r²SCAN": 1380.0, "HSE06": 1450.0, "PBEsol": 1350.0, "RPBE": 1338.0}, {"member": "α-quartz SiO₂", "note": "In r²SCAN it lies 35% above the host's phonon bands. The light atom with the largest share is C (56%), which is nearest to O at 1.23 Å and Si at 1.87 Å.", "r²SCAN": 1652.0, "HSE06": 1727.0, "PBEsol": 1640.0, "RPBE": 1622.0}, {"member": "β-Ga₂O₃", "note": "In r²SCAN it lies 91% above the host's phonon bands. The light atom with the largest share is C (56%), which is nearest to O at 1.25 Å and Ga at 1.94 Å.", "r²SCAN": 1543.0, "HSE06": 1611.0, "PBEsol": 1525.0, "RPBE": 1509.0}, {"member": "β-Si₃N₄", "note": "In r²SCAN no such mode was found."}], "agreement": {"margin": 10.0, "all methods": {"on_each_member's_sign": {"agree": 10, "disagree": 0}, "on_each_pair's_order": {"agree": 43, "disagree": 0, "too_close_to_tell": 2}}, "HSE06 against r²SCAN": {"on_each_member's_sign": {"agree": 10, "disagree": 0}, "on_each_pair's_order": {"agree": 43, "disagree": 0, "too_close_to_tell": 2}, "mean_difference": 33.2, "mean_absolute_difference_as_percent_of_the_mean_size": 2.7, "mean_absolute_difference_in_changes_between_members_as_percent_of_their_mean_size": 8.7}, "PBEsol against r²SCAN": {"on_each_member's_sign": {"agree": 10, "disagree": 0}, "on_each_pair's_order": {"agree": 44, "disagree": 0, "too_close_to_tell": 1}, "mean_difference": -13.4, "mean_absolute_difference_as_percent_of_the_mean_size": 1.1, "mean_absolute_difference_in_changes_between_members_as_percent_of_their_mean_size": 3.3}, "RPBE against r²SCAN": {"on_each_member's_sign": {"agree": 10, "disagree": 0}, "on_each_pair's_order": {"agree": 44, "disagree": 0, "too_close_to_tell": 1}, "mean_difference": -22.7, "mean_absolute_difference_as_percent_of_the_mean_size": 1.9, "mean_absolute_difference_in_changes_between_members_as_percent_of_their_mean_size": 4.3}}}]}